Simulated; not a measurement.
{"formula": "Cs3V5O14", "space_group": "P31m", "property": "band gap", "method": {"name": "HSE06, without phonons or spin–orbit coupling, but for the values that name the coupling", "program": "dft", "known_error": "In our tests on 25 oxides of early transition metals to which it gave 2 to 4 eV, HSE06 missed the measured gap, mostly an edge of absorption, by 0.4 eV on average, and was usually too wide."}, "values": {"band_gap_eV": 3.46, "gap_type": "indirect", "valence_top_at": "L", "conduction_bottom_at": "Γ", "least_direct_gap_eV": 3.55, "least_direct_gap_at": "Γ", "band_gap_with_spin_orbit_eV": 3.44}, "structure": {"cell": {"a": 8.666, "c": 5.889}, "sites": [["Cs", "3c", 0.3817, 0, 0], ["V", "2b", "1/3", "2/3", 0.4797], ["V", "3c", 0.7695, 0, 0.4974], ["O", "2b", "1/3", "2/3", 0.7556], ["O", "3c", 0.1667, 0, 0.4442], ["O", "3c", 0.7436, 0, 0.7663], ["O", "6d", 0.1691, 0.7087, 0.3783]], "relaxed_in": "r²SCAN", "starting_structure": "a guess, made by putting other elements into another crystal's structure, and relaxing or resizing it with learned potentials"}, "ground_state": {"method": "r²SCAN", "program": "dft", "energy_above_hull_meV_per_atom": 0, "band_gap_eV": 2.4, "magnetic_order": "none"}, "notes_on_the_results": {"notes": ["The gap with spin–orbit coupling is HSE06's, less the 0.02 eV that the coupling takes from the gap in r²SCAN on this structure."]}, "run_times": {"this_property": ["HSE06 single point with band energies (22 atoms, 36 k-points, bands at 2 k-points): 67 s on 16 vCPUs (Intel Xeon).", "r²SCAN+SOC single point with band energies (22 atoms, 36 k-points, with a search for the band edges over many further k-points): 83 s on 16 vCPUs (Intel Xeon).", "Together these used 40 vCPU-minutes.", "Of these, the runs added for a study of the band edges with spin–orbit coupling (methods run: r²SCAN+SOC) used 22 vCPU-minutes.", "A calculation may also rest on runs that weren't added for it."]}}